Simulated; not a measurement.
{"formula": "MgZrZn4", "space_group": "P6/mmm", "property": "Bader charges", "method": {"name": "r²SCAN, with Bader's analysis of the density", "program": "our DFT code", "known_error": "In our tests on over 100 crystals, our DFT code's and VASP's mean charges of an element differed by 0.01 e in the median, and by about 0.3 e at most, in perchlorates, where our DFT code's match a calculation with all the electrons."}, "notes": ["A Bader charge is not an oxidation state: in a salt it's usually smaller, and in an alloy it also counts how the atoms share the space.", "Our own script averages the atoms' charges, and gives any maximum of the density on a bond between two like atoms of a non-metal or metalloid to those atoms.", "Electrons between the atoms, as in an electride, count as an atom's unless the density has a maximum there."], "values": {"mean_charges_e": {"Mg": 1.56, "Zr": 1.32, "Zn": -0.72}, "mean_basin_volumes_Å3": {"Mg": 6.6, "Zr": 15.6, "Zn": 19.6}}, "structure": {"cell": {"a": 4.32, "c": 6.224}, "sites": [["Mg", "1a", 0, 0, 0], ["Zr", "1b", 0, 0, 0.5], ["Zn", "4h", "1/3", "2/3", 0.2644]], "relaxed_in": "r²SCAN", "starting_structure": "a guess, made by putting other elements into another crystal's structure, and relaxing or resizing it with learned potentials"}, "ground_state": {"method": "r²SCAN", "program": "our DFT code", "energy_above_hull_meV_per_atom": 0, "magnetic_order": "none"}, "run_times": {"this_property": ["Our DFT code, r²SCAN single point with Bader charges (6 atoms, 1,152 k-points): 18 s on 4 vCPUs (AMD EPYC)."]}}